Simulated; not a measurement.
{"formula": "Ca6Ag3Si5", "space_group": "Cm", "property": "Bader charges", "method": {"name": "r²SCAN, with Bader's analysis of the density", "program": "our DFT code", "known_error": "In our tests on over 100 crystals, our DFT code's and VASP's mean charges of an element differed by 0.01 e in the median, and by about 0.3 e at most, in perchlorates, where our DFT code's match a calculation with all the electrons."}, "notes": ["Sites are numbered by element in the order of the structure's list, and are given only where an element's atoms differ by 0.05 e or more.", "A Bader charge is not an oxidation state: in a salt it's usually smaller, and in an alloy it also counts how the atoms share the space.", "Our own script averages the atoms' charges, and gives any maximum of the density on a bond between two like atoms of a non-metal or metalloid to those atoms.", "Electrons between the atoms, as in an electride, count as an atom's unless the density has a maximum there."], "structure": {"cell": {"a": 10.781, "b": 4.512, "c": 14.146, "beta": 110.39}, "sites": [["Ca", "2a", 0, 0, 0], ["Ca", "2a", 0.0672, 0, 0.5429], ["Ca", "2a", 0.1394, 0, 0.3016], ["Ca", "2a", 0.209, 0, 0.8484], ["Ca", "2a", 0.3464, 0, 0.1495], ["Ca", "2a", 0.8632, 0, 0.6995], ["Ag", "2a", 0.3718, 0, 0.5327], ["Ag", "2a", 0.7165, 0, 0.4635], ["Ag", "2a", 0.8524, 0, 0.3117], ["Si", "2a", 0.4641, 0, 0.3799], ["Si", "2a", 0.5071, 0, 0.8506], ["Si", "2a", 0.5708, 0, 0.7028], ["Si", "2a", 0.6372, 0, 0.1469], ["Si", "2a", 0.704, 0, 0.9998]], "relaxed_in": "r²SCAN", "starting_structure": "a guess, made by putting other elements into another crystal's structure, and relaxing or resizing it with learned potentials"}, "values": {"mean_charges_e": {"Ca": 1.37, "Ag": -0.72, "Si": -1.21}, "charges_of_unlike_sites_e": {"Ag1": -0.77, "Ag2": -0.68, "Ag3": -0.7, "Si1": -0.69, "Si2": -1.33, "Si3": -1.35, "Si4": -1.39, "Si5": -1.31}, "mean_basin_volumes_Å3": {"Ca": 14.9, "Ag": 25.4, "Si": 31.4}}, "ground_state": {"method": "r²SCAN", "program": "our DFT code", "energy_above_hull_meV_per_atom": 3, "magnetic_order": "none"}, "run_times": {"this_property": ["Our DFT code, r²SCAN single point with Bader charges (14 atoms, 288 k-points): 24 s on 16 vCPUs (AMD EPYC)."]}}